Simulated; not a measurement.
{"property": "segregation of a dopant, solute or vacancy to a planar fault", "host": "AlN", "host_structure": "wurtzite", "fault": "inversion domain boundary of the type IDB* on (1 0 -1 0)", "guest": "Te on a site of N, at a charge of +1", "series": ["Guests on sites of N at the inversion domain boundary of the type IDB* on (1 0 -1 0) in wurtzite AlN"], "definition": "A segregation energy is that of the cell with the guest at a site, less that with it at the reference, 9.0 Å from the fault's middle. A negative one means that the fault binds the guest. The two elements change places across the boundary, and one side is shifted by c/2, so that as built no like atoms bond. The cell has a uniform background of opposite charge, and no free carriers. The record is for this charge alone, which needn't be the stable one.", "method": "r²SCAN, with plane waves and PAW, in a fixed periodic cell of 336 sites, in which the faults lie 19 Å apart and the guest 9.3 Å from its images. The learned potential PET-MAD, which knows no charge, relaxed 24 starts, with the guest or its neighbours pushed off each site. r²SCAN relaxed every atom, from each ideal site and from a form off it, shaken and without symmetry. The plane waves faded out smoothly about a cutoff of 510 eV, with Gaussian smearing of 0.01 eV, and energies are taken to zero width. The k-mesh was 2×2×1, shifted off Γ. The DFT code's search for lower electronic states ran on each final structure, and included magnetic ones. HSE06 and PBEsol repeated the main sites as single points on r²SCAN's structures, at 480 and 480 eV. The structures were scaled by 1.002 for PBEsol, which brings the pure host to that functional's own volume. There is no spin–orbit coupling, and no vibration or temperature. Neighbours are listed out to 2.30 Å, or to 1.22 times the nearest one's distance if that is more.", "known_errors": "No segregation energy has been checked against a measurement. Wider or longer cells moved ten guests' energies by 0.003 eV (3%) on average, and at most by 0.019. A search with about three times the starts, and harder shakes, changed one of 32 cases drawn at random by over 0.01 eV: an interstitial H, by 0.08. None of those guests had a lone pair.", "segregation_energy_on_the_site_nearest_the_fault's_middle_eV": {"r2SCAN": 0.178, "HSE06": 0.192, "PBEsol": 0.133}, "agreement": "The methods agree on the sign. They span 0.059, or 35% of their mean size.", "lowest_site_near_the_fault": {"height_ang": -3.6, "segregation_energy_eV": {"r2SCAN": -0.115, "HSE06": -0.112, "PBEsol": -0.105}}, "sites": [{"height_ang": -0.94, "segregation_energy_eV": {"r2SCAN": 0.178, "HSE06": 0.192, "PBEsol": 0.133}, "r2SCAN": {"without_the_guest": {"neighbours_ang": "2 Al at 1.871, 1 Al at 1.883, 1 Al at 1.921", "bader_charge_e": -2.5}, "neighbours_ang": "2 Al at 2.367, 1 Al at 2.385, 1 Al at 2.580", "move_off_the_site_ang": 0.09, "bader_charge_e": -1.61, "gap_on_a_mesh_that_misses_the_band_edges_eV": 4.6}}, {"height_ang": -1.81, "segregation_energy_eV": {"r2SCAN": 0.204, "HSE06": 0.208, "PBEsol": 0.204}, "r2SCAN": {"without_the_guest": {"neighbours_ang": "2 Al at 1.874, 2 Al at 1.892", "bader_charge_e": -2.51}, "neighbours_ang": "2 Al at 2.378, 1 Al at 2.430, 1 Al at 2.476", "move_off_the_site_ang": 0.2, "bader_charge_e": -1.61, "gap_on_a_mesh_that_misses_the_band_edges_eV": 4.72}}, {"height_ang": -3.6, "segregation_energy_eV": {"r2SCAN": -0.115, "HSE06": -0.112, "PBEsol": -0.105}, "r2SCAN": {"without_the_guest": {"neighbours_ang": "2 Al at 1.887, 2 Al at 1.897", "bader_charge_e": -2.5}, "neighbours_ang": "2 Al at 2.392, 1 Al at 2.424, 1 Al at 2.479", "move_off_the_site_ang": 0.13, "bader_charge_e": -1.61, "gap_on_a_mesh_that_misses_the_band_edges_eV": 4.66}}, {"height_ang": -4.5, "segregation_energy_eV": {"r2SCAN": 0.022}, "r2SCAN": {"without_the_guest": {"neighbours_ang": "3 Al at 1.888, 1 Al at 1.901", "bader_charge_e": -2.5}, "neighbours_ang": "2 Al at 2.392, 1 Al at 2.406, 1 Al at 2.477", "move_off_the_site_ang": 0.15, "bader_charge_e": -1.61, "gap_on_a_mesh_that_misses_the_band_edges_eV": 4.64}}, {"height_ang": -7.19, "segregation_energy_eV": {"r2SCAN": 0.005}, "r2SCAN": {"without_the_guest": {"neighbours_ang": "3 Al at 1.888, 1 Al at 1.900", "bader_charge_e": -2.5}, "neighbours_ang": "2 Al at 2.392, 1 Al at 2.405, 1 Al at 2.478", "move_off_the_site_ang": 0.14, "bader_charge_e": -1.61, "gap_on_a_mesh_that_misses_the_band_edges_eV": 4.74}}, {"height_ang": 8.98, "role": "the reference", "stands_at_eV": 0.0, "r2SCAN": {"without_the_guest": {"neighbours_ang": "3 Al at 1.888, 1 Al at 1.900", "bader_charge_e": -2.5}, "neighbours_ang": "2 Al at 2.392, 1 Al at 2.405, 1 Al at 2.478", "move_off_the_site_ang": 0.14, "bader_charge_e": -1.61, "gap_on_a_mesh_that_misses_the_band_edges_eV": 4.75}}], "clean_fault_r2SCAN": {"energy_mJ_per_m2": 245, "expansion_along_the_normal_ang": 0.029, "volume_for_each_site_ang3": 10.42}, "perfect_crystal_r2SCAN": {"space_group": "P6_3mc (186)", "unstrained_cell_to_which_the_indices_refer": {"a_ang": 3.107, "b_ang": 3.107, "c_ang": 4.979, "alpha": 90.0, "beta": 90.0, "gamma": 120.0}, "bulk_modulus_at_fixed_shape_and_sites_GPa": 211, "unstrained_gap_eV": 4.91}, "structures_r2SCAN": {"about": "The atoms are those nearest the guest, in Å from it, with z along the fault's normal.", "cell_ang": [[9.321, 0.0, 0.0], [0.0, 9.958, 0.0], [0.0, 0.0, 37.73]], "at_a_height_of_-0.94_ang": ["Te 0.000 0.000 0.000", "Al -1.931 -0.708 -1.173", "Al 1.931 -0.707 -1.173", "Al 0.000 0.420 2.348", "Al 0.000 2.579 0.057", "Al 0.000 -2.975 -0.072", "N 0.000 2.286 1.957", "N 3.161 0.074 -0.046", "N -3.161 0.074 -0.046", "N -1.616 -2.546 -1.003", "N 1.616 -2.546 -1.003", "N -1.591 2.658 -0.936", "N 1.591 2.658 -0.936", "N -1.611 0.055 -2.821", "N 1.611 0.055 -2.821", "N -1.592 -0.359 2.845", "N 1.593 -0.359 2.845", "N 0.000 -2.884 1.818"], "at_the_reference": ["Te 0.000 0.000 0.000", "Al 1.886 0.904 1.160", "Al -1.886 0.904 1.160", "Al 0.000 0.908 -2.227", "Al 0.000 -2.478 0.028", "N 0.000 -2.485 -1.852", "N 1.616 -2.487 0.982", "N -1.616 -2.487 0.982", "N 3.158 0.143 0.043", "N -3.158 0.143 0.043", "N 1.592 0.144 -2.784", "N -1.592 0.144 -2.784", "Al 0.000 3.217 0.027", "N 1.610 0.142 2.823", "N -1.610 0.142 2.823", "N 0.000 2.744 -1.836", "N 1.597 2.744 0.974", "N -1.597 2.744 0.974"]}, "run_times": ["r²SCAN relaxation of the perfect crystal, in the DFT code (4 atoms): 10 s on 8 vCPUs (AMD EPYC).", "a search of a boundary's structures on the learned potential PET-MAD (56 atoms): 50 s on 16 vCPUs (AMD EPYC).", "r²SCAN relaxation of a fault, with single points of it and of the perfect crystal, in the DFT code (56 atoms): 285 s on 16 vCPUs (AMD EPYC).", "a search of a guest's sites and forms on the learned potential PET-MAD (336 atoms): 279 s on 16 vCPUs (AMD EPYC).", "r²SCAN runs of the wide cell without a guest, in the DFT code, 2 runs (336 atoms): 14 to 100 s each on 16 vCPUs (AMD EPYC, AMD EPYC 9R45).", "r²SCAN relaxation and single point of a guest at one site, in the DFT code, 12 runs (336 atoms): 358 to 1,357 s each on 16 vCPUs (AMD EPYC, Intel Xeon).", "HSE06 single points on r²SCAN's structures, in the DFT code (336 atoms): 103 s on one H100.", "PBEsol search for the perfect crystal's volume, in the DFT code (4 atoms): 4 s on 8 vCPUs (AMD EPYC).", "PBEsol single points on r²SCAN's structures, in the DFT code, 4 runs (336 atoms): 137 to 244 s each on 16 vCPUs (AMD EPYC, Intel Xeon)."]}